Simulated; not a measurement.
{"material": "amorphous Si₇₁Sr₂₉ oxide", "family": "silicate, aluminate and oxynitride glasses", "design": {"Al": 0, "Mg": 0, "Sr": 29, "La": 0, "Y": 0, "Sc": 0, "Ta": 0, "Ti": 0, "nitrogen": 0}, "nominal_atomic_percent": {"Si": 26.2, "Sr": 10.7, "O": 63.1}, "method": "One small cell of this glass, which a learned potential quenched from the melt. r²SCAN in the DFT code relaxed the atoms without spin, in a cell whose volume the potential had set, and HSE06 was run on the result. A gap lies between a cell's highest filled and lowest empty levels at Γ, so tail and defect states count. The formation energy is from the elements' crystals and O₂ and N₂ molecules, with no correction. The quench is many orders of magnitude faster than any real melt's, and the glass has no hydrogen or pores, so a deposited film may be denser or lighter. This composition may crystallise or unmix when it is really melted.", "check_against_measurements": "None of these values has been checked against measurements.", "atoms_in_the_cell": {"O": 51, "Si": 21, "Sr": 9}, "shows_crystalline_order": false, "formation_energy_ev_per_atom": -3.041, "r2scan_gap_ev": 4.506, "hse06_gap_ev": 5.578, "relaxation": {"converged": true, "steps": 7, "energy_change_ev": -0.117, "largest_force_left_ev_per_angstrom": 0.058}, "structure_from_the_learned_potential": {"cubic_cell_side_angstrom": 10.686, "positions_angstrom": {"O": [[1.34, 3.219, 9.271], [3.162, 1.23, 7.172], [1.741, 0.59, 4.966], [3.202, 5.423, 4.836], [0.247, 0.348, 10.57], [10.003, 7.082, 5.045], [7.818, 0.473, 5.601], [1.119, 9.118, 9.11], [9.061, 1.258, 7.863], [4.219, 1.599, 2.201], [10.249, 2.229, 5.03], [8.731, 6.723, 9.191], [10.375, 0.087, 3.479], [5.312, 6.409, 3.754], [1.257, 4.102, 3.404], [2.177, 6.642, 9.225], [8.856, 8.323, 3.106], [4.278, 1.498, 4.783], [0.519, 7.228, 7.333], [1.971, 4.063, 0.965], [9.268, 5.297, 6.903], [5.054, 7.882, 5.955], [8.463, 1.577, 1.568], [8.163, 9.459, 7.678], [10.231, 4.801, 1.447], [6.022, 2.361, 0.439], [7.723, 4.146, 1.336], [6.964, 2.92, 7.671], [10.003, 8.481, 0.226], [8.284, 6.675, 1.008], [2.446, 3.099, 5.605], [7.469, 8.834, 10.165], [6.563, 2.033, 3.581], [7.353, 7.346, 5.076], [2.968, 8.453, 7.47], [1.716, 9.227, 1.111], [8.548, 5.623, 3.4], [10.313, 10.446, 6.203], [6.853, 0.572, 9.044], [5.74, 8.991, 3.535], [4.379, 6.889, 0.128], [3.663, 4.559, 9.566], [0.912, 5.138, 5.856], [5.603, 9.008, 8.235], [4.63, 6.569, 8.191], [8.303, 2.74, 9.914], [4.652, 3.828, 3.449], [3.49, 2.16, 10.425], [4.883, 10.581, 0.28], [5.649, 4.677, 5.795], [1.501, 6.499, 2.255]], "Si": [[8.777, 0.006, 6.764], [0.081, 0.738, 4.887], [8.683, 5.339, 1.791], [7.591, 2.619, 0.757], [8.657, 7.127, 4.104], [0.615, 9.482, 10.671], [8.639, 7.692, 10.451], [4.534, 8.06, 7.458], [5.828, 7.759, 4.516], [4.996, 2.226, 3.494], [6.984, 9.649, 8.839], [2.576, 3.501, 10.242], [10.469, 6.167, 6.318], [1.928, 4.428, 4.862], [4.767, 5.06, 4.501], [3.74, 6.214, 9.58], [2.895, 1.511, 5.629], [1.132, 5.012, 2.022], [7.729, 1.894, 8.619], [1.665, 7.854, 8.265], [4.683, 1.411, 0.634]], "Sr": [[4.591, 3.215, 7.558], [10.024, 4.666, 9.221], [1.042, 0.947, 8.358], [7.125, 6.25, 7.372], [0.131, 1.773, 1.785], [7.96, 3.019, 5.327], [4.16, 8.725, 1.518], [7.714, 10.548, 3.214], [0.574, 8.519, 3.094]]}}, "structure_relaxed_by_dft": {"cubic_cell_side_angstrom": 10.686, "positions_angstrom": {"O": [[1.355, 3.2, 9.29], [3.107, 1.184, 7.143], [1.747, 0.559, 4.891], [3.163, 5.414, 4.877], [0.172, 0.339, 10.494], [9.963, 7.1, 5.112], [7.847, 0.493, 5.575], [1.117, 9.097, 9.095], [9.05, 1.299, 7.836], [4.218, 1.582, 2.239], [10.287, 2.228, 5.116], [8.69, 6.691, 9.179], [10.33, 0.102, 3.49], [5.257, 6.402, 3.78], [1.286, 4.08, 3.343], [2.222, 6.658, 9.263], [8.884, 8.353, 3.146], [4.309, 1.507, 4.827], [0.544, 7.131, 7.367], [2.022, 4.189, 0.909], [9.277, 5.24, 6.932], [5.066, 7.897, 5.962], [8.522, 1.623, 1.607], [8.155, 9.503, 7.672], [10.266, 4.881, 1.415], [6.062, 2.333, 0.506], [7.763, 4.175, 1.338], [6.983, 2.983, 7.709], [9.984, 8.461, 0.16], [8.277, 6.722, 1.014], [2.416, 3.051, 5.563], [7.447, 8.839, 10.131], [6.554, 2.067, 3.574], [7.333, 7.311, 5.065], [2.964, 8.444, 7.456], [1.654, 9.279, 1.118], [8.594, 5.656, 3.394], [10.324, 10.448, 6.219], [6.853, 0.61, 9.032], [5.714, 8.97, 3.524], [4.416, 6.799, 0.168], [3.679, 4.542, 9.476], [0.838, 5.082, 5.773], [5.573, 9.071, 8.236], [4.654, 6.609, 8.203], [8.327, 2.742, 9.936], [4.591, 3.825, 3.475], [3.513, 2.192, 10.478], [4.853, 10.585, 0.317], [5.616, 4.656, 5.803], [1.54, 6.54, 2.311]], "Si": [[8.781, 0.031, 6.748], [0.082, 0.742, 4.895], [8.711, 5.386, 1.788], [7.629, 2.638, 0.793], [8.657, 7.151, 4.116], [0.576, 9.482, 10.642], [8.611, 7.692, 10.417], [4.542, 8.087, 7.46], [5.813, 7.75, 4.507], [4.991, 2.242, 3.515], [6.975, 9.684, 8.821], [2.607, 3.52, 10.233], [10.457, 6.128, 6.32], [1.909, 4.388, 4.826], [4.721, 5.053, 4.52], [3.781, 6.193, 9.583], [2.884, 1.477, 5.597], [1.171, 5.061, 2.013], [7.745, 1.927, 8.63], [1.683, 7.828, 8.275], [4.698, 1.414, 0.681]], "Sr": [[4.594, 3.099, 7.51], [10.066, 4.689, 9.262], [0.981, 0.951, 8.31], [7.096, 6.094, 7.364], [0.202, 1.7, 1.766], [7.999, 2.999, 5.299], [4.113, 8.68, 1.499], [7.679, 10.551, 3.188], [0.604, 8.547, 3.162]]}}, "run_times": ["a learned potential's quench at 7 K/ps in LAMMPS, 4 melts to a run, 4 runs (401 atoms): 3,422 to 3,602 s each on 4 vCPUs (AMD EPYC).", "a learned potential's quench of 6 small cells in LAMMPS (81 atoms): 215 s on 4 vCPUs (AMD EPYC).", "r²SCAN relaxation, 6 runs (79 to 81 atoms): 29 to 69 s each on 16 vCPUs (AMD EPYC, Intel Xeon).", "r²SCAN single point, 6 runs (79 to 81 atoms): 6 to 8 s each on 16 vCPUs (AMD EPYC, Intel Xeon).", "HSE06 single point, 6 runs (79 to 81 atoms): 11 to 37 s each on 16 vCPUs (AMD EPYC, Intel Xeon)."]}